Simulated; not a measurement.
{"material": "Pm-3m NdCd(110) on Pnma SrTa₂O₆(001)", "family": "metals on semiconductors and insulators", "design": {"substrate": "SrTa2O6", "film": "NdCd", "fit": 1}, "method": "One abrupt interface between two stoichiometric slabs in vacuum, at 0 K, with the film strained to the substrate. Indices are on the axes of each space group's standard setting. Each crystal was relaxed beforehand in r²SCAN+rVV10 in VASP. The learned potential PET-MAD ranked its faces and endings, and with D3 chose the arrangement, and but for magnetic metals and some other magnets set the film's thinning and inner displacements and each slab's far face, which DFT holds as they are. r²SCAN+rVV10 in our DFT code (PAW, 480 eV, dipole correction) relaxed up to 6 Å on each side of the interface, and the same atoms of each slab alone, for up to three pairs of endings. The values are those of the pair with the highest work of separation less the cost of its two cuts, which is the potential's less what the bare slabs gain in DFT. Band edges are those of the unstrained bulk crystals in HSE06, plus any spin–orbit shift from r²SCAN in VASP, lined up by the atoms' potentials in each slab's middle, and followed to the interface along any field there.", "check_against_measurements": {"summary": "The barriers were compared with published measurements on 249 pairs, whatever face was measured and with a pair's two barriers related by its measured gap, and were 0.45 eV off for electrons and 0.53 for holes (root mean square), with the largest misses on wide gaps. Their differences between two substrates under one metal beat predicting none, though for electrons only narrowly without the gaps of over 5 eV, but those between two metals on one substrate didn't: they were 0.44 eV off against 0.38, though 70% of those measured at 0.2 eV or more had the right sign. The works were compared with those of 62 pairs, mostly from liquid drops on ceramics or glass and then raised by 28% (the median by which the solid metals' calculated surface energies exceed their liquids' measured surface tensions), and were 0.76 J/m² too high on average, most of all on nitrides, SiC and diamond, and their differences were worse than predicting none (1.04 against 0.54 J/m²). The dipole is unchecked. Where two metals' barriers were calculated to differ by 0.65 eV or more, the measured difference was typically a third of that, so a ranking of metals is the calculation's, and may not hold in real contacts. The 25 electron barriers that were calculated at 0.6 eV or less, with 1.5 eV or more for holes, were 0.5 eV too low on average. About a fifth of the library was added after this comparison: most of its magnets, ordered alloys and semimetals, every crystal of over 24 atoms, and those with Pr, Nd or a noble gas. Eleven electron barriers with those metals, seven of them Cr's, were then 0.77 eV off, or 0.43 without Cr on BN, which was 2.2 eV too low. Three more were stopped unfinished.", "properties": {"electron barrier": {"bar": "missed, with an error in a change of substrate of 0.63 eV, against a bar of 0.40 and 1.31 for predicting no change", "least_change_taken_as_resolved": "0.65 eV"}, "hole barrier": {"bar": "missed, with an error in a change of substrate of 0.80 eV, against a bar of 0.40 and 1.71 for predicting no change", "least_change_taken_as_resolved": "0.8 eV"}}, "failed": {"a barrier's change between two metals on one substrate": "an error of 0.44 eV, against a bar of 0.40 and 0.38 for predicting no change", "work of separation": "an error in a change of 1.04 J/m², against a bar of 0.45 and 0.54 for predicting no change"}}, "known_limit": "Against measurements of liquid metals on crystals with a gap, this method's works of separation did worse than predicting no change. They are those of ideal, clean faces, and can be many times the measured ones, above all on diamond, SiC and nitrides.", "warnings": ["The 4f electrons of Nd are held in the core, as for a trivalent atom, by pslibrary's PAW files with an added f projector that was set by agreement with VASP.", "Only those faces of SrTa₂O₆ that have small cells were tried, so it may have one of lower energy.", "Nothing tests how far the two crystals would react in time, or whether this interface could be grown. Other faces, endings or oxygen contents can give very different values."], "caution": "Some of these results are doubtful; see the notes after them.", "substrate": {"formula": "SrTa2O6", "space_group": "Pnma", "lattice_lengths_A": [11.004, 7.622, 5.608], "face": "(001)", "cells_in_the_ending": 1, "outer_planes_before_relaxing": "O₂, O₃ at 0.4 Å, SrTa₂O at 1.0 Å, SrTa₂O at 1.4 Å", "on_the_relaxed_bare_face": "each element's outermost atom lies at a depth of 0.0 Å for O, 1.0 Å for Ta and 1.1 Å for Sr", "hse06_gap_eV": 4.8, "r2scan_rvv10_gap_without_spin_orbit_coupling_eV": 3.81, "spin_orbit_coupling_included": true, "bare_ionisation_energy_eV": 7.7, "bare_electron_affinity_eV": 2.9}, "film": {"formula": "NdCd", "space_group": "Pm-3m", "lattice_lengths_A": [3.823, 3.823, 3.823], "face": "(110)", "cells_in_the_ending": 1, "outer_planes_before_relaxing": "NdCd, NdCd at 2.7 Å", "on_the_relaxed_bare_face": "each element's outermost atom lies at a depth of 0.0 Å for Cd and 0.1 Å for Nd", "note": "The lattice lengths are the unstrained crystal's, and the bare levels the strained film's.", "bare_work_function_eV": 3.56}, "fit": "4 cells of NdCd(110) on 1 of SrTa₂O₆(001), with [001] along [010], in 83.9 Å² and 166 atoms; the film is strained by +1.8% and −0.3% in the plane and −0.3% along its normal", "values": {"electron_barrier_eV": 0.28, "hole_barrier_eV": 4.53, "work_of_separation_J_per_m2": 1.46, "shortest_distance_across_A": 2.41, "interface_dipole_eV": 0.39}, "standard_errors": {"electron_barrier_eV": 0.2, "hole_barrier_eV": 0.2, "interface_dipole_eV": 0.2}, "definitions": {"electron_barrier_eV": "The substrate's conduction edge less the Fermi level.", "hole_barrier_eV": "The Fermi level less the substrate's valence edge.", "work_of_separation_J_per_m2": "The energy to part the interface into two relaxed slabs, with the film still strained.", "shortest_distance_across_A": "The shortest distance between an atom of the substrate and one of the film.", "interface_dipole_eV": "How far joining raises the film's levels against the substrate's, from where a common vacuum level puts them.", "standard_errors": "Rough allowances for tied endings, a field in a slab, charge in r²SCAN's bands or a semimetal's gap on the k-mesh. They aren't statistical, and leave out the method's own error."}, "search": ["the learned potential PET-MAD, with D3's dispersion, relaxed 32 placings, and has a work of separation of 1.59 J/m² for this one", "SrTa₂O₆ ends, before relaxing and in one cell of its face, in O₂, O₃ at 0.4 Å, SrTa₂O at 1.0 Å, SrTa₂O at 1.4 Å", "NdCd ends, before relaxing and in one cell of its face, in NdCd, NdCd at 2.7 Å", "the potential has no spin, and was given La in place of Nd"], "other_endings": [], "bonding": "shortest distance across 2.41 Å (Nd–O, the film's atom first); contacts within 1.17 times their covalent radii and 0.7 Å of both atoms' shortest: Nd–O 11.9 per nm² at 2.41–2.59 Å, Cd–Ta 2.4 per nm² at 3.21 Å, Cd–Sr 2.4 per nm² at 3.65 Å", "structure": {"cell_A": [[7.622, 0.0, 0.0], [0.0, 11.004, 0.0], [0.0, 0.0, 46.08]], "symbols": "O O O O O Sr Ta Ta O O Ta Ta Sr O O O O O O O O O O Sr Ta Ta O O Ta Ta Sr O O O O O O O O O O Sr Ta Ta O O Ta Ta Sr O O O O O O O O O O Sr Ta Ta O O Ta Ta Sr O O O O O O O O O O Sr Ta Ta O O Ta Ta Sr O O O O O O O O O O Sr Ta Ta O O Ta Ta Sr O O O O O O O O O O Sr Ta Ta O O Ta Ta Sr O O O O O Nd Cd Nd Cd Nd Cd Nd Cd Nd Cd Nd Cd Nd Cd Nd Cd Nd Cd Nd Cd Nd Cd Nd Cd Nd Cd Nd Cd Nd Cd Nd Cd Nd Cd Nd Cd Nd Cd Nd Cd", "substrate_atoms": 126, "positions_from_the_learned_potential_A": [[7.49, 0.22, 6.92], [3.93, 0.22, 6.92], [1.91, 9.26, 7.23], [3.98, 3.35, 7.37], [7.45, 3.35, 7.37], [1.91, 5.9, 8.07], [0.06, 9.56, 7.89], [3.75, 9.56, 7.89], [1.9, 1.53, 8.26], [5.72, 9.22, 7.76], [7.61, 1.73, 8.15], [3.83, 1.73, 8.15], [5.72, 4.84, 8.36], [3.55, 7.7, 8.71], [0.26, 7.7, 8.71], [5.71, 1.45, 8.72], [0.22, 10.49, 9.43], [3.59, 10.49, 9.43], [0.26, 5.18, 9.62], [3.55, 5.18, 9.62], [5.72, 6.85, 10.06], [3.57, 2.3, 10.12], [0.24, 2.3, 10.12], [5.72, 10.75, 10.68], [7.58, 7.1, 10.6], [3.86, 7.09, 10.6], [5.72, 3.94, 10.71], [1.91, 7.1, 10.89], [0.03, 3.92, 11.08], [3.78, 3.92, 11.08], [1.9, 0.52, 11.0], [4.2, 8.65, 11.64], [7.24, 8.65, 11.64], [1.91, 4.04, 11.65], [7.39, 5.79, 12.06], [4.05, 5.79, 12.06], [7.36, 0.27, 12.44], [4.08, 0.27, 12.44], [1.91, 9.58, 12.87], [4.19, 3.16, 12.88], [7.24, 3.16, 12.88], [1.91, 5.94, 13.45], [0.03, 9.44, 13.45], [3.78, 9.44, 13.45], [1.91, 1.62, 13.48], [5.72, 9.39, 13.84], [7.59, 1.57, 13.87], [3.84, 1.57, 13.87], [5.72, 5.07, 13.88], [3.43, 7.84, 14.44], [0.38, 7.84, 14.44], [5.72, 1.43, 14.45], [0.26, 10.74, 14.88], [3.55, 10.74, 14.88], [0.26, 5.24, 15.24], [3.55, 5.24, 15.24], [5.72, 6.93, 15.68], [3.43, 2.34, 15.68], [0.38, 2.34, 15.68], [5.72, 10.57, 16.25], [7.59, 7.07, 16.25], [3.84, 7.07, 16.25], [5.72, 3.89, 16.28], [1.91, 7.12, 16.65], [0.03, 3.93, 16.68], [3.78, 3.93, 16.68], [1.91, 0.44, 16.68], [4.19, 8.66, 17.25], [7.24, 8.66, 17.25], [1.91, 4.07, 17.25], [7.36, 5.77, 17.69], [4.08, 5.77, 17.69], [7.36, 0.27, 18.05], [4.08, 0.27, 18.05], [1.91, 9.58, 18.48], [4.19, 3.16, 18.49], [7.24, 3.16, 18.49], [1.91, 5.94, 19.05], [0.03, 9.44, 19.06], [3.78, 9.44, 19.06], [1.91, 1.62, 19.09], [5.72, 9.39, 19.45], [7.59, 1.57, 19.48], [3.84, 1.57, 19.48], [5.72, 5.07, 19.48], [3.43, 7.84, 20.05], [0.38, 7.84, 20.05], [5.72, 1.43, 20.06], [0.26, 10.74, 20.49], [3.55, 10.74, 20.49], [0.27, 5.21, 20.91], [3.54, 5.21, 20.91], [5.72, 6.85, 21.32], [3.45, 2.36, 21.34], [0.36, 2.36, 21.34], [5.72, 10.67, 21.83], [7.6, 7.03, 21.81], [3.83, 7.03, 21.81], [5.72, 3.93, 22.11], [1.91, 7.13, 22.26], [0.04, 3.9, 22.38], [3.77, 3.9, 22.38], [1.91, 0.53, 22.22], [4.22, 8.7, 22.74], [7.21, 8.7, 22.74], [1.91, 4.06, 22.98], [7.4, 5.81, 23.37], [4.03, 5.81, 23.37], [7.42, 0.38, 23.74], [4.02, 0.38, 23.74], [1.91, 9.69, 23.95], [4.15, 3.11, 24.21], [7.29, 3.12, 24.21], [1.9, 6.18, 24.65], [0.04, 9.46, 24.46], [3.79, 9.46, 24.46], [1.91, 1.89, 25.45], [5.72, 9.42, 24.92], [7.6, 1.59, 25.35], [3.85, 1.58, 25.35], [5.72, 5.09, 24.93], [3.33, 8.03, 25.6], [0.48, 8.03, 25.61], [5.72, 1.44, 25.99], [0.24, 10.6, 26.15], [3.57, 10.6, 26.16], [1.91, 9.11, 39.16], [3.82, 6.36, 38.94], [1.91, 6.35, 36.22], [3.82, 9.11, 36.47], [1.91, 9.11, 33.51], [3.82, 6.36, 33.51], [1.91, 6.4, 30.64], [4.01, 8.98, 30.11], [1.91, 9.07, 27.27], [4.01, 6.09, 27.99], [1.91, 3.6, 39.16], [3.82, 0.86, 38.94], [1.91, 0.85, 36.22], [3.82, 3.61, 36.47], [1.91, 3.6, 33.51], [3.82, 0.85, 33.51], [1.91, 0.29, 31.12], [3.61, 3.44, 30.65], [1.92, 3.49, 27.62], [3.44, 0.95, 28.58], [5.72, 9.11, 39.16], [0.01, 6.36, 38.94], [5.72, 6.35, 36.22], [0.01, 9.11, 36.47], [5.72, 9.11, 33.51], [0.01, 6.36, 33.51], [5.72, 6.28, 30.7], [7.44, 8.98, 30.11], [5.72, 9.99, 27.27], [7.44, 6.09, 27.99], [5.72, 3.6, 39.16], [0.01, 0.86, 38.94], [5.72, 0.85, 36.22], [0.01, 3.61, 36.47], [5.72, 3.6, 33.51], [0.01, 0.85, 33.51], [5.72, 0.75, 30.9], [0.23, 3.44, 30.65], [5.72, 3.06, 28.01], [0.39, 0.95, 28.58]], "relaxed_positions_A": [[7.49, 0.22, 6.92], [3.93, 0.22, 6.92], [1.91, 9.26, 7.23], [3.98, 3.35, 7.37], [7.45, 3.35, 7.37], [1.91, 5.9, 8.07], [0.06, 9.56, 7.89], [3.75, 9.56, 7.89], [1.9, 1.53, 8.26], [5.72, 9.22, 7.76], [7.61, 1.73, 8.15], [3.83, 1.73, 8.15], [5.72, 4.84, 8.36], [3.55, 7.7, 8.71], [0.26, 7.7, 8.71], [5.71, 1.45, 8.72], [0.22, 10.49, 9.43], [3.59, 10.49, 9.43], [0.26, 5.18, 9.62], [3.55, 5.18, 9.62], [5.72, 6.85, 10.06], [3.57, 2.3, 10.12], [0.24, 2.3, 10.12], [5.72, 10.75, 10.68], [7.58, 7.1, 10.6], [3.86, 7.09, 10.6], [5.72, 3.94, 10.71], [1.91, 7.1, 10.89], [0.03, 3.92, 11.08], [3.78, 3.92, 11.08], [1.9, 0.52, 11.0], [4.2, 8.65, 11.64], [7.24, 8.65, 11.64], [1.91, 4.04, 11.65], [7.39, 5.79, 12.06], [4.05, 5.79, 12.06], [7.36, 0.27, 12.44], [4.08, 0.27, 12.44], [1.91, 9.58, 12.87], [4.19, 3.16, 12.88], [7.24, 3.16, 12.88], [1.91, 5.94, 13.45], [0.03, 9.44, 13.45], [3.78, 9.44, 13.45], [1.91, 1.62, 13.48], [5.72, 9.39, 13.84], [7.59, 1.57, 13.87], [3.84, 1.57, 13.87], [5.72, 5.07, 13.88], [3.43, 7.84, 14.44], [0.38, 7.84, 14.44], [5.72, 1.43, 14.45], [0.26, 10.74, 14.88], [3.55, 10.74, 14.88], [0.26, 5.24, 15.24], [3.55, 5.24, 15.24], [5.72, 6.93, 15.68], [3.43, 2.34, 15.68], [0.38, 2.34, 15.68], [5.72, 10.57, 16.25], [7.59, 7.07, 16.25], [3.84, 7.07, 16.25], [5.72, 3.89, 16.28], [1.91, 7.12, 16.65], [0.03, 3.93, 16.68], [3.78, 3.93, 16.68], [1.91, 0.44, 16.68], [4.19, 8.66, 17.25], [7.24, 8.66, 17.25], [1.91, 4.07, 17.25], [7.36, 5.77, 17.69], [4.08, 5.77, 17.69], [7.36, 0.27, 18.05], [4.08, 0.27, 18.05], [1.91, 9.58, 18.48], [4.19, 3.16, 18.49], [7.24, 3.16, 18.49], [1.91, 5.94, 19.05], [0.03, 9.44, 19.06], [3.78, 9.44, 19.06], [1.91, 1.62, 19.09], [5.72, 9.39, 19.45], [7.59, 1.57, 19.48], [3.84, 1.57, 19.48], [5.72, 5.07, 19.48], [3.43, 7.84, 20.05], [0.38, 7.84, 20.05], [5.72, 1.43, 20.06], [0.26, 10.74, 20.49], [3.55, 10.74, 20.49], [0.27, 5.23, 20.87], [3.54, 5.23, 20.87], [5.72, 6.87, 21.29], [3.43, 2.35, 21.28], [0.38, 2.35, 21.28], [5.72, 10.7, 21.89], [7.6, 7.01, 21.82], [3.83, 7.01, 21.82], [5.72, 3.92, 21.97], [1.91, 7.13, 22.27], [0.03, 3.89, 22.36], [3.78, 3.89, 22.36], [1.9, 0.52, 22.25], [4.24, 8.67, 22.75], [7.19, 8.67, 22.75], [1.91, 4.05, 22.92], [7.39, 5.76, 23.34], [4.04, 5.76, 23.34], [7.44, 0.36, 23.76], [3.99, 0.36, 23.76], [1.9, 9.65, 23.93], [4.18, 3.02, 24.07], [7.25, 3.02, 24.07], [1.91, 6.14, 24.68], [0.03, 9.44, 24.48], [3.78, 9.44, 24.48], [1.91, 2.02, 25.47], [5.72, 9.43, 24.97], [7.62, 1.6, 25.39], [3.81, 1.6, 25.39], [5.72, 4.92, 24.93], [3.31, 8.01, 25.61], [0.5, 8.01, 25.61], [5.72, 1.46, 25.95], [0.27, 10.62, 26.15], [3.54, 10.62, 26.15], [1.9, 8.58, 38.98], [3.81, 5.83, 38.76], [1.9, 5.83, 36.05], [3.82, 8.59, 36.3], [1.91, 8.58, 33.34], [3.81, 5.83, 33.34], [1.91, 6.27, 30.44], [4.14, 8.71, 29.92], [1.9, 9.04, 27.27], [4.01, 6.14, 27.92], [1.9, 3.08, 38.98], [3.81, 0.33, 38.76], [1.9, 0.33, 36.05], [3.82, 3.09, 36.3], [1.91, 3.08, 33.34], [3.81, 0.33, 33.34], [1.91, -0.07, 30.89], [3.62, 3.29, 30.59], [1.9, 3.51, 27.59], [3.39, 0.98, 28.51], [5.71, 8.58, 38.98], [0.0, 5.83, 38.76], [5.71, 5.83, 36.05], [0.0, 8.59, 36.3], [5.72, 8.58, 33.34], [0.0, 5.83, 33.34], [5.72, 5.91, 30.59], [7.29, 8.71, 29.92], [5.72, 10.23, 27.25], [7.43, 6.14, 27.92], [5.71, 3.08, 38.98], [0.0, 0.33, 38.76], [5.71, 0.33, 36.05], [0.0, 3.09, 36.3], [5.72, 3.08, 33.34], [0.0, 0.33, 33.34], [5.72, 0.5, 30.79], [0.2, 3.29, 30.59], [5.72, 3.08, 27.91], [0.42, 0.98, 28.51]], "largest_force_eV_per_A": 0.074}, "notes_on_the_results": {"warnings": ["The Fermi level has reached r²SCAN's own conduction band, whose carriers hold it back, so the barriers are less sure. The edges are read just behind the relaxed atoms.", "The joined cell has rearranged, moving an atom of Nd in NdCd by 1.8 Å, and another search could end elsewhere.", "In the joined cell, through much of the slab of NdCd, some distances between neighbours have changed by about 0.5 Å beyond any strain, so it may no longer have the structure that is named."]}, "run_times": ["structure search with the learned potential PET-MAD and D3 (166 atoms): 344 s on 16 vCPUs (AMD EPYC).", "r²SCAN+rVV10 potentials and edges of a bulk crystal in our DFT code (36 atoms): 10 s on 16 vCPUs (AMD EPYC).", "HSE06 band edges of a bulk crystal in our DFT code (36 atoms): 20 s on 60 vCPUs (AMD EPYC).", "r²SCAN+rVV10 relaxation of a slab in our DFT code, 3 runs (40 to 166 atoms): 80 to 965 s each on 16 vCPUs (AMD EPYC).", "r²SCAN+rVV10 single point of a slab in our DFT code (166 atoms): 170 s on 60 vCPUs (AMD EPYC).", "r²SCAN+rVV10 single point of a slab in our DFT code, 2 runs (40 to 126 atoms): 40 to 248 s each on 16 vCPUs (AMD EPYC, Intel Xeon)."]}